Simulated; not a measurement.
{"material": "P4₂/mnm RuO₂(100) on Cmcm La₃TaO₇(001)", "family": "metals on semiconductors and insulators", "design": {"substrate": "La3TaO7", "film": "RuO2", "fit": 1}, "method": "One abrupt interface between two stoichiometric slabs in vacuum, at 0 K, with the film strained to the substrate. Indices are on the axes of each space group's standard setting. Each crystal was relaxed beforehand in r²SCAN+rVV10 in VASP. The learned potential PET-MAD ranked its faces and endings, and with D3 chose the arrangement, and but for magnetic metals and some other magnets set the film's thinning and inner displacements and each slab's far face, which DFT holds as they are. r²SCAN+rVV10 in our DFT code (PAW, 480 eV, dipole correction) relaxed up to 6 Å on each side of the interface, and the same atoms of each slab alone, for up to three pairs of endings. The values are those of the pair with the highest work of separation less the cost of its two cuts, which is the potential's less what the bare slabs gain in DFT. Band edges are those of the unstrained bulk crystals in HSE06, plus any spin–orbit shift from r²SCAN in VASP, lined up by the atoms' potentials in each slab's middle, and followed to the interface along any field there.", "check_against_measurements": {"summary": "The barriers were compared with published measurements on 249 pairs, whatever face was measured and with a pair's two barriers related by its measured gap, and were 0.45 eV off for electrons and 0.53 for holes (root mean square), with the largest misses on wide gaps. Their differences between two substrates under one metal beat predicting none, though for electrons only narrowly without the gaps of over 5 eV, but those between two metals on one substrate didn't: they were 0.44 eV off against 0.38, though 70% of those measured at 0.2 eV or more had the right sign. The works were compared with those of 62 pairs, mostly from liquid drops on ceramics or glass and then raised by 28% (the median by which the solid metals' calculated surface energies exceed their liquids' measured surface tensions), and were 0.76 J/m² too high on average, most of all on nitrides, SiC and diamond, and their differences were worse than predicting none (1.04 against 0.54 J/m²). The dipole is unchecked. Where two metals' barriers were calculated to differ by 0.65 eV or more, the measured difference was typically a third of that, so a ranking of metals is the calculation's, and may not hold in real contacts. The 25 electron barriers that were calculated at 0.6 eV or less, with 1.5 eV or more for holes, were 0.5 eV too low on average. About a fifth of the library was added after this comparison: most of its magnets, ordered alloys and semimetals, every crystal of over 24 atoms, and those with Pr, Nd or a noble gas. Eleven electron barriers with those metals, seven of them Cr's, were then 0.77 eV off, or 0.43 without Cr on BN, which was 2.2 eV too low. Three more were stopped unfinished.", "properties": {"electron barrier": {"bar": "missed, with an error in a change of substrate of 0.63 eV, against a bar of 0.40 and 1.31 for predicting no change", "least_change_taken_as_resolved": "0.65 eV"}, "hole barrier": {"bar": "missed, with an error in a change of substrate of 0.80 eV, against a bar of 0.40 and 1.71 for predicting no change", "least_change_taken_as_resolved": "0.8 eV"}}, "failed": {"a barrier's change between two metals on one substrate": "an error of 0.44 eV, against a bar of 0.40 and 0.38 for predicting no change", "work of separation": "an error in a change of 1.04 J/m², against a bar of 0.45 and 0.54 for predicting no change"}}, "known_limit": "Against measurements of liquid metals on crystals with a gap, this method's works of separation did worse than predicting no change. They are those of ideal, clean faces, and can be many times the measured ones, above all on diamond, SiC and nitrides.", "warnings": ["Nothing tests how far the two crystals would react in time, or whether this interface could be grown. Other faces, endings or oxygen contents can give very different values."], "caution": "Some of these results are doubtful; see the notes after them.", "substrate": {"formula": "La3TaO7", "space_group": "Cmcm", "lattice_lengths_A": [11.17, 7.529, 7.749], "face": "(001)", "cells_in_the_ending": 1, "outer_planes_before_relaxing": "LaTaO₂, O₂ at 0.5 Å, La₂O₃ at 2.2 Å", "on_the_relaxed_bare_face": "each element's outermost atom lies at a depth of 0.0 Å for O, 1.1 Å for La and 1.1 Å for Ta", "hse06_gap_eV": 4.93, "r2scan_rvv10_gap_without_spin_orbit_coupling_eV": 3.94, "spin_orbit_coupling_included": true, "bare_ionisation_energy_eV": 7.22, "bare_electron_affinity_eV": 2.3}, "film": {"formula": "RuO2", "space_group": "P4_2/mnm", "lattice_lengths_A": [4.469, 4.469, 3.11], "face": "(100)", "cells_in_the_ending": 1, "outer_planes_before_relaxing": "O, Ru at 0.9 Å, O at 1.7 Å, O at 2.2 Å", "on_the_relaxed_bare_face": "each element's outermost atom lies at a depth of 0.0 Å for O and 0.9 Å for Ru", "note": "The lattice lengths are the unstrained crystal's, and the bare levels the strained film's.", "bare_work_function_eV": 5.79}, "fit": "6 cells of RuO₂(100) on 2 of La₃TaO₇(001), with [01-2] along [010], in 84.1 Å² and 218 atoms; the film is strained by +2.7% and −1.8% in the plane and −0.5% along its normal", "values": {"electron_barrier_eV": 3.22, "hole_barrier_eV": 1.71, "work_of_separation_J_per_m2": 1.38, "shortest_distance_across_A": 1.91, "interface_dipole_eV": 0.28}, "standard_errors": {}, "definitions": {"electron_barrier_eV": "The substrate's conduction edge less the Fermi level.", "hole_barrier_eV": "The Fermi level less the substrate's valence edge.", "work_of_separation_J_per_m2": "The energy to part the interface into two relaxed slabs, with the film still strained.", "shortest_distance_across_A": "The shortest distance between an atom of the substrate and one of the film.", "interface_dipole_eV": "How far joining raises the film's levels against the substrate's, from where a common vacuum level puts them."}, "search": ["the learned potential PET-MAD, with D3's dispersion, relaxed 32 placings of 2 pairs of endings, and has a work of separation of 1.53 J/m² for this one", "La₃TaO₇ ends, before relaxing and in one cell of its face, in LaTaO₂, O₂ at 0.5 Å, La₂O₃ at 2.2 Å", "RuO₂ ends, before relaxing and in one cell of its face, in O, Ru at 0.9 Å, O at 1.7 Å, O at 2.2 Å"], "other_endings": ["in the same DFT with La₃TaO₇ ending in La₂O₃, LaTaO₂ at 1.8 Å, O₂ at 2.2 Å, which ranks 0.65 J/m² behind: electron barrier 3.84 eV, hole barrier 1.08 eV, dipole +1.79 eV and work of separation 0.77 J/m², with a bare ionisation energy of 5.09 eV for La₃TaO₇ and Ru–O nearest across (its joined cell's furthest atom, of O, moved 1.17 Å)"], "bonding": "shortest distance across 1.91 Å (Ru–O, the film's atom first); contacts within 1.17 times their covalent radii and 0.7 Å of both atoms' shortest: Ru–O 5.9 per nm² at 1.91–2.11 Å, O–Ta 2.4 per nm² at 1.96–2.03 Å, O–La 5.9 per nm² at 2.36–2.74 Å", "structure": {"cell_A": [[-4.208, 6.243, 0.0], [-9.263, -6.243, 0.0], [0.0, 0.0, 44.8]], "symbols": "La La O O O O O La Ta O O La La O O O O O La Ta O O La La O O O O O La Ta O O La La O O O O O La Ta O O La La O O O O O La Ta O O La La O O O O O La Ta O O La La O O O O O La Ta O O La La O O O O O La Ta O O La La O O O O O La Ta O O La La O O O O O La Ta O O O Ru O O Ru O O Ru O O Ru O O Ru O O Ru O O Ru O O Ru O O Ru O O Ru O O Ru O O Ru O O Ru O O Ru O O Ru O O Ru O O Ru O O Ru O O Ru O O Ru O O Ru O O Ru O O Ru O O Ru O O Ru O O Ru O O Ru O O Ru O O Ru O O Ru O O Ru O O Ru O O Ru O O Ru O O Ru O O Ru O", "substrate_atoms": 110, "positions_from_the_learned_potential_A": [[-8.6, -3.04, 6.66], [-3.22, 0.59, 6.65], [-1.79, 2.66, 6.58], [-5.43, 1.07, 6.61], [-8.21, -0.8, 6.61], [-4.06, 3.55, 8.14], [-11.03, -1.14, 8.14], [-6.63, -0.16, 8.34], [-2.13, 3.15, 8.41], [-9.45, -3.38, 8.78], [-2.59, 1.25, 8.78], [-5.03, 2.92, 10.39], [-10.09, -0.49, 10.39], [-2.4, 3.56, 10.38], [-7.81, -0.98, 10.35], [-5.42, 0.62, 10.35], [-9.43, -3.5, 12.03], [-2.48, 1.19, 12.03], [-6.74, 0.0, 12.3], [-2.1, 3.12, 12.3], [-4.04, 3.5, 12.56], [-10.99, -1.19, 12.56], [-8.42, -2.96, 14.23], [-3.36, 0.46, 14.23], [-11.09, -3.53, 14.23], [-5.64, 0.97, 14.23], [-8.05, -0.65, 14.23], [-4.04, 3.5, 15.9], [-10.99, -1.19, 15.9], [-6.74, 0.0, 16.17], [-2.1, 3.12, 16.17], [-9.43, -3.5, 16.44], [-2.48, 1.19, 16.44], [-5.05, 2.96, 18.11], [-10.11, -0.46, 18.11], [-11.64, -2.72, 18.11], [-7.83, -0.97, 18.11], [-5.43, 0.65, 18.11], [-9.47, -3.4, 19.84], [-2.56, 1.21, 19.71], [-6.69, 0.31, 20.11], [-2.19, 3.06, 20.1], [-4.04, 3.56, 20.35], [-11.09, -1.17, 20.22], [-8.36, -2.97, 21.88], [-3.56, 0.33, 22.46], [-1.95, 2.56, 22.06], [-5.75, 1.31, 22.23], [-8.14, -0.57, 21.78], [-3.56, 4.55, 24.27], [-10.51, -1.31, 23.14], [-7.2, 0.1, 23.84], [-11.21, -2.89, 23.89], [-9.31, -3.79, 24.12], [-3.37, 2.03, 24.35], [-6.08, 3.21, 6.66], [-9.95, 0.59, 6.65], [-8.53, 2.66, 6.58], [-7.96, -5.18, 6.61], [-1.47, -0.8, 6.61], [-6.59, -2.69, 8.14], [-4.29, -1.14, 8.14], [-13.36, -0.16, 8.34], [-4.65, -3.09, 8.41], [-6.92, 2.86, 8.78], [-9.32, 1.25, 8.78], [-7.55, -3.32, 10.39], [-3.35, -0.49, 10.39], [-4.93, -2.68, 10.38], [-5.28, 5.26, 10.35], [-12.16, 0.62, 10.35], [-6.9, 2.74, 12.03], [-9.21, 1.19, 12.03], [0.0, 0.0, 12.3], [-4.63, -3.12, 12.3], [-6.57, -2.74, 12.56], [-4.26, -1.19, 12.56], [-5.9, 3.29, 14.23], [-10.1, 0.46, 14.23], [-8.57, 2.72, 14.23], [-8.17, -5.27, 14.23], [-1.31, -0.65, 14.23], [-6.57, -2.74, 15.9], [-4.26, -1.19, 15.9], [0.0, 0.0, 16.17], [-4.63, -3.12, 16.17], [-6.9, 2.74, 16.44], [-9.21, 1.19, 16.44], [-7.57, -3.29, 18.11], [-3.37, -0.46, 18.11], [-4.9, -2.72, 18.11], [-5.3, 5.27, 18.11], [-12.16, 0.65, 18.11], [-6.89, 2.84, 19.58], [-8.96, 1.17, 19.62], [-4.36, 6.06, 20.19], [-4.51, -3.02, 20.04], [-6.49, -3.2, 20.35], [-4.44, -1.11, 20.25], [-5.67, 3.51, 23.0], [-10.17, 0.56, 21.5], [-8.28, 2.76, 21.94], [-8.28, -5.37, 21.89], [-1.7, -0.84, 21.87], [-6.44, -4.0, 23.24], [-5.74, -1.34, 22.71], [-12.05, 0.5, 24.23], [-4.98, -2.8, 23.57], [-3.62, -1.38, 24.24], [-7.86, 2.19, 24.49], [-7.75, -4.24, 38.22], [-11.47, 0.42, 37.3], [-10.42, 1.96, 36.46], [-12.76, 0.4, 35.94], [-9.35, -4.26, 35.07], [-10.01, 0.45, 34.21], [-7.97, -4.24, 33.7], [-11.39, 0.42, 32.84], [-10.45, 1.96, 31.97], [-12.77, 0.4, 31.49], [-9.35, -4.26, 30.62], [-10.04, 0.46, 29.78], [-8.0, -4.19, 29.21], [-11.43, 0.47, 28.39], [-10.4, 1.94, 27.51], [-12.66, 0.4, 26.81], [-9.56, -4.22, 26.12], [-9.71, 0.36, 25.18], [-3.12, -1.12, 38.22], [-6.83, 3.54, 37.3], [-5.79, 5.09, 36.46], [-8.13, 3.52, 35.94], [-4.72, -1.14, 35.07], [-5.37, 3.57, 34.21], [-3.34, -1.12, 33.7], [-6.76, 3.55, 32.84], [-5.82, 5.08, 31.97], [-8.13, 3.52, 31.49], [-4.72, -1.15, 30.62], [-5.38, 3.56, 29.78], [-3.36, -1.13, 29.23], [-6.73, 3.53, 28.39], [-5.78, 5.07, 27.58], [-8.07, 3.53, 26.97], [-4.62, -1.11, 26.1], [-5.68, 3.49, 25.39], [-12.1, -1.12, 38.22], [-11.61, -2.7, 37.3], [-10.56, -1.16, 36.46], [-3.64, 3.52, 35.94], [-4.44, 5.1, 35.07], [-10.15, -2.68, 34.21], [-12.32, -1.12, 33.7], [-11.53, -2.7, 32.84], [-10.59, -1.16, 31.97], [-3.64, 3.52, 31.49], [-4.45, 5.11, 30.63], [-10.16, -2.67, 29.8], [-12.37, -1.09, 29.25], [-11.54, -2.71, 28.46], [-10.58, -1.13, 27.71], [-3.57, 3.5, 27.04], [-4.58, 4.91, 26.07], [-10.58, -2.52, 25.7], [-7.47, 2.0, 38.22], [-6.98, 0.42, 37.3], [-5.93, 1.96, 36.46], [-8.27, 0.4, 35.94], [-9.07, 1.98, 35.07], [-5.52, 0.45, 34.21], [-7.69, 2.01, 33.7], [-6.9, 0.42, 32.84], [-5.96, 1.96, 31.97], [-8.27, 0.4, 31.49], [-9.07, 1.98, 30.6], [-5.5, 0.44, 29.78], [-7.68, 1.99, 29.23], [-6.81, 0.42, 28.37], [-5.85, 1.97, 27.56], [-8.13, 0.38, 26.95], [-9.02, 1.98, 26.17], [-5.39, 0.51, 25.29], [-2.98, 2.0, 38.22], [-2.49, 0.42, 37.3], [-1.44, 1.96, 36.46], [-3.78, 0.4, 35.94], [-4.58, 1.98, 35.07], [-1.02, 0.45, 34.21], [-3.2, 2.01, 33.7], [-2.41, 0.42, 32.84], [-1.47, 1.96, 31.97], [-3.78, 0.4, 31.49], [-4.58, 1.98, 30.63], [-1.04, 0.44, 29.8], [-3.22, 1.99, 29.26], [-2.39, 0.41, 28.4], [-1.4, 1.92, 27.67], [-3.64, 0.43, 26.9], [-4.54, 2.05, 26.1], [-0.96, 0.3, 25.28], [-7.61, -1.12, 38.22], [-7.12, -2.7, 37.3], [-6.07, -1.16, 36.46], [-8.42, -2.72, 35.94], [-9.21, -1.14, 35.07], [-5.66, -2.68, 34.21], [-7.83, -1.12, 33.7], [-7.04, -2.7, 32.84], [-6.1, -1.16, 31.97], [-8.42, -2.72, 31.49], [-9.2, -1.13, 30.61], [-5.65, -2.69, 29.73], [-7.81, -1.11, 29.21], [-7.0, -2.68, 28.32], [-5.97, -1.13, 27.52], [-8.45, -2.72, 26.94], [-9.33, -1.09, 26.39], [-5.79, -2.6, 25.38]], "relaxed_positions_A": [[-8.6, -3.04, 6.66], [-3.22, 0.59, 6.65], [-1.79, 2.66, 6.58], [-5.43, 1.07, 6.61], [-8.21, -0.8, 6.61], [-4.06, 3.55, 8.14], [-11.03, -1.14, 8.14], [-6.63, -0.16, 8.34], [-2.13, 3.15, 8.41], [-9.45, -3.38, 8.78], [-2.59, 1.25, 8.78], [-5.03, 2.92, 10.39], [-10.09, -0.49, 10.39], [-2.4, 3.56, 10.38], [-7.81, -0.98, 10.35], [-5.42, 0.62, 10.35], [-9.43, -3.5, 12.03], [-2.48, 1.19, 12.03], [-6.74, 0.0, 12.3], [-2.1, 3.12, 12.3], [-4.04, 3.5, 12.56], [-10.99, -1.19, 12.56], [-8.42, -2.96, 14.23], [-3.36, 0.46, 14.23], [-11.09, -3.53, 14.23], [-5.64, 0.97, 14.23], [-8.05, -0.65, 14.23], [-4.04, 3.5, 15.9], [-10.99, -1.19, 15.9], [-6.74, 0.0, 16.17], [-2.1, 3.12, 16.17], [-9.43, -3.5, 16.44], [-2.48, 1.19, 16.44], [-5.05, 2.96, 18.11], [-10.11, -0.46, 18.11], [-11.64, -2.72, 18.11], [-7.83, -0.97, 18.11], [-5.43, 0.65, 18.11], [-9.49, -3.59, 19.89], [-2.61, 1.23, 19.74], [-6.71, 0.24, 20.03], [-2.2, 3.09, 20.07], [-4.03, 3.65, 20.43], [-10.91, -1.25, 20.26], [-8.42, -2.98, 21.9], [-3.54, 0.27, 22.49], [-2.04, 2.6, 22.09], [-5.71, 1.31, 22.17], [-8.09, -0.62, 21.78], [-3.52, 4.55, 24.3], [-10.45, -1.33, 23.22], [-7.15, 0.24, 23.7], [-11.19, -2.92, 23.93], [-9.32, -3.82, 24.17], [-3.37, 2.02, 24.39], [-6.08, 3.21, 6.66], [-9.95, 0.59, 6.65], [-8.53, 2.66, 6.58], [-7.96, -5.18, 6.61], [-1.47, -0.8, 6.61], [-6.59, -2.69, 8.14], [-4.29, -1.14, 8.14], [-13.36, -0.16, 8.34], [-4.65, -3.09, 8.41], [-6.92, 2.86, 8.78], [-9.32, 1.25, 8.78], [-7.55, -3.32, 10.39], [-3.35, -0.49, 10.39], [-4.93, -2.68, 10.38], [-5.28, 5.26, 10.35], [-12.16, 0.62, 10.35], [-6.9, 2.74, 12.03], [-9.21, 1.19, 12.03], [0.0, 0.0, 12.3], [-4.63, -3.12, 12.3], [-6.57, -2.74, 12.56], [-4.26, -1.19, 12.56], [-5.9, 3.29, 14.23], [-10.1, 0.46, 14.23], [-8.57, 2.72, 14.23], [-8.17, -5.27, 14.23], [-1.31, -0.65, 14.23], [-6.57, -2.74, 15.9], [-4.26, -1.19, 15.9], [0.0, 0.0, 16.17], [-4.63, -3.12, 16.17], [-6.9, 2.74, 16.44], [-9.21, 1.19, 16.44], [-7.57, -3.29, 18.11], [-3.37, -0.46, 18.11], [-4.9, -2.72, 18.11], [-5.3, 5.27, 18.11], [-12.16, 0.65, 18.11], [-6.87, 2.82, 19.67], [-8.99, 1.17, 19.64], [-4.42, 6.29, 20.08], [-4.51, -3.04, 20.03], [-6.5, -3.18, 20.39], [-4.43, -1.14, 20.28], [-5.27, 3.52, 22.61], [-10.14, 0.56, 21.53], [-8.31, 2.69, 22.0], [-8.26, -5.42, 21.92], [-1.69, -0.78, 21.84], [-6.49, -3.93, 23.27], [-5.57, -1.27, 22.81], [-12.07, 0.48, 24.22], [-4.98, -2.84, 23.59], [-3.7, -1.35, 24.52], [-7.98, 2.18, 24.65], [-7.8, -4.23, 38.24], [-11.52, 0.43, 37.31], [-10.47, 1.98, 36.47], [-12.82, 0.41, 35.95], [-9.4, -4.25, 35.08], [-10.06, 0.46, 34.22], [-8.02, -4.22, 33.72], [-11.44, 0.44, 32.85], [-10.5, 1.97, 31.99], [-12.82, 0.41, 31.5], [-9.41, -4.25, 30.64], [-10.09, 0.48, 29.79], [-8.06, -4.19, 29.24], [-11.47, 0.48, 28.43], [-10.46, 1.97, 27.57], [-12.71, 0.41, 26.88], [-9.57, -4.27, 26.2], [-9.85, 0.4, 25.29], [-3.17, -1.11, 38.24], [-6.89, 3.55, 37.31], [-5.84, 5.1, 36.47], [-8.18, 3.53, 35.95], [-4.77, -1.13, 35.08], [-5.43, 3.58, 34.22], [-3.39, -1.1, 33.72], [-6.81, 3.56, 32.85], [-5.87, 5.09, 31.99], [-8.18, 3.54, 31.5], [-4.77, -1.13, 30.63], [-5.43, 3.58, 29.78], [-3.4, -1.11, 29.26], [-6.78, 3.55, 28.41], [-5.86, 5.06, 27.56], [-8.14, 3.55, 27.04], [-4.67, -1.08, 26.14], [-5.68, 3.48, 25.18], [-12.15, -1.11, 38.24], [-11.66, -2.69, 37.31], [-10.61, -1.14, 36.47], [-3.69, 3.53, 35.95], [-4.49, 5.12, 35.08], [-10.2, -2.66, 34.22], [-12.37, -1.1, 33.72], [-11.58, -2.68, 32.85], [-10.64, -1.15, 31.99], [-3.69, 3.54, 31.5], [-4.5, 5.12, 30.65], [-10.22, -2.67, 29.8], [-12.42, -1.09, 29.28], [-11.6, -2.69, 28.47], [-10.62, -1.12, 27.75], [-3.64, 3.52, 27.04], [-4.64, 4.86, 26.05], [-10.63, -2.58, 25.78], [-7.52, 2.01, 38.24], [-7.03, 0.43, 37.31], [-5.98, 1.98, 36.47], [-8.33, 0.41, 35.95], [-9.12, 2.0, 35.08], [-5.57, 0.46, 34.22], [-7.74, 2.02, 33.72], [-6.95, 0.44, 32.85], [-6.01, 1.97, 31.99], [-8.33, 0.41, 31.5], [-9.13, 2.0, 30.63], [-5.55, 0.46, 29.78], [-7.72, 2.02, 29.27], [-6.87, 0.45, 28.4], [-5.93, 1.99, 27.55], [-8.23, 0.43, 27.03], [-9.09, 2.0, 26.26], [-5.48, 0.52, 25.35], [-3.03, 2.01, 38.24], [-2.54, 0.43, 37.31], [-1.49, 1.98, 36.47], [-3.84, 0.41, 35.95], [-4.63, 2.0, 35.08], [-1.08, 0.46, 34.22], [-3.25, 2.02, 33.72], [-2.46, 0.44, 32.85], [-1.52, 1.97, 31.99], [-3.84, 0.41, 31.5], [-4.64, 1.99, 30.65], [-1.09, 0.44, 29.8], [-3.27, 1.99, 29.28], [-2.45, 0.42, 28.41], [-1.46, 1.93, 27.69], [-3.73, 0.45, 26.92], [-4.62, 2.08, 26.1], [-1.03, 0.27, 25.36], [-7.66, -1.11, 38.24], [-7.17, -2.69, 37.31], [-6.12, -1.14, 36.47], [-8.47, -2.71, 35.95], [-9.26, -1.13, 35.08], [-5.71, -2.66, 34.22], [-7.88, -1.1, 33.72], [-7.09, -2.68, 32.85], [-6.15, -1.15, 31.99], [-8.47, -2.71, 31.5], [-9.26, -1.12, 30.63], [-5.71, -2.67, 29.76], [-7.86, -1.09, 29.25], [-7.07, -2.67, 28.36], [-6.03, -1.12, 27.55], [-8.47, -2.72, 26.95], [-9.4, -1.11, 26.41], [-5.81, -2.59, 25.43]], "largest_force_eV_per_A": 0.065}, "notes_on_the_results": {"warnings": ["The joined cell has rearranged, moving an atom of O in La₃TaO₇ by 2.4 Å, and another search could end elsewhere.", "Alone, the slab of La₃TaO₇ has rearranged, moving an atom of O by 2.3 Å, much as in the joined cell. Its bare levels are that slab's, and the work is measured against it."]}, "run_times": ["structure search with the learned potential PET-MAD and D3 (218 atoms): 617 s on 16 vCPUs (AMD EPYC).", "r²SCAN+rVV10 potentials and edges of a bulk crystal in our DFT code (22 atoms): 7 s on 16 vCPUs (AMD EPYC).", "HSE06 band edges of a bulk crystal in our DFT code (22 atoms): 7 s on 60 vCPUs (AMD EPYC).", "r²SCAN+rVV10 relaxation of a slab in our DFT code, 5 runs (108 to 218 atoms): 53 to 1,814 s each on 16 vCPUs (AMD EPYC, Intel Xeon).", "r²SCAN+rVV10 single point of a slab in our DFT code, 2 runs (218 atoms): 262 to 285 s each on 60 vCPUs (Intel Xeon).", "r²SCAN+rVV10 single point of a slab in our DFT code, 3 runs (108 to 110 atoms): 92 to 178 s each on 16 vCPUs (AMD EPYC, Intel Xeon)."]}